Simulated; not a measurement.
{"reaction": "OsO4 + CH4 → OsO2(CH3O)(OH)", "what": "[3+2] addition in the gas: the H–CH3 bond of CH4 splits between two oxo ligands, which reduces the Os.", "about": "One reaction of two uncharged molecules in the gas. The first is a precursor for atomic layer or chemical vapour deposition, a fragment of one or the product of its earlier exchanges, and the other a co-reactant, etchant, by-product or radical that it may meet. Such reactions run where doses overlap, and are only analogues of those on a surface. The reaction was listed by rule, so the same pair may react faster in another way, and its molecules may never have been made. Each is taken as a monomer, though some, such as BH3 and many of Al's, dimerise. Formulas show which atoms are joined, and no multiple bonds.", "method": {"program": "PySCF 2.15.1, in Gaussian basis sets with density fitting. Elements beyond Kr have scalar-relativistic core potentials, and lighter ones no relativity.", "search": "The learned potential OrbMol-v2 searched each molecule's shapes, conformers and spins. It sought the path from random guesses with the bonds half made, and by drawing the free molecules together, and followed each saddle down on both sides. Isomers of one complex are taken to interconvert freely.", "structures": "The lowest few forms of each molecule and the lowest path's saddles were relaxed in ωB97X-D3(BJ), in def2-TZVP with def2-SVP on C and H. So were that path's intermediates, and the reactants' complex and the deepest one where the potential binds them by over 34 kJ/mol, in one whole spin. That functional also gave the harmonic vibrations (by finite differences), the dipoles, the Mayer bond orders and the Hirshfeld charges, whose free atoms are spherical, spin-restricted Hartree–Fock ones.", "energies": "Single points on those structures in def2-TZVPD, with no counterpoise correction. ωB97M-V is the main method, and each molecule has the spin that is lowest in it. Open shells are unrestricted, and so is a singlet saddle, pair's complex or molecule with a partly filled d shell, where ωB97X-D3(BJ) finds that lower. Those states were tested for stability only in that functional, from which the others start. The d⁰ molecules of Cr, Ru and Os were tested too, unless a doubt says otherwise, but are taken as open shells only where all four functionals prefer that by 8 kJ/mol or more, since exact exchange favours it. Other singlet molecules are restricted and untested. r²SCAN has no exact exchange, and usually puts barriers too low. Spin–orbit coupling is left out, but for the levels of free O, OH and halogen atoms, which are from separate first-order PBE0 runs in our DFT code.", "CCSD(T)": "On restricted Hartree–Fock orbitals with a frozen core, in def2-TZVPP, plus MP2's change on going to def2-QZVPP. It isn't extrapolated to a complete basis. Transition metals' outer s and p shells, and the d shells of Ga to Br and In to I, are correlated in these valence bases with no counterpoise correction, which overbinds their saddles and complexes (by up to 26 kJ/mol, or 39%, in a few tests in MP2).", "thermal_terms": "Ideal gases at 1 bar, of rigid rotors with unscaled harmonic vibrations, each in one conformer. The entropy of modes under about 100 cm⁻¹ is damped by Grimme's formula. All the methods share these terms.", "rates": "Transition-state theory from the free reactants over each saddle, with Eckart's tunnelling. That is in series with their meeting, as hard spheres 5 Å across, and with the products' parting, by detailed balance with such a meeting (or for a single product, with its falling apart at kT/h). They're forward rates, in the limit of high pressure, with any complex in a steady state. An error of 10 kJ/mol changes one eightfold at 300 °C. The shared entropies' error can be tenfold too, and isn't in the spread."}, "known_errors": ["Against measurements on small molecules, ωB97M-V missed three of our five marks. Its reaction enthalpies are off by 7 kJ/mol on average (8%) in 27 cases with no transition metal, which passed, and by 20 (24%) in 14 with one, which missed. Its 16 rates of abstraction are off threefold on average, which passed. Its 12 other rates are off twentyfold, and their changes between like cases by 106%, which missed. The worst are its only two of transition metals: Ti(NMe2)4 with NH3 is ten million times too slow, for no known reason, and Fe(CO)4 with H2, which changes spin, 20,000 times too fast. Its 20 activation energies are off by 7 kJ/mol (42%), which missed. In that order CCSD(T), which lacks that Ti case, is off by 6%, 16%, elevenfold, eightfold and 21%. Four more cases have no calculated rate. Nearly all the rates are of silanes and germanes, and none is of Mo, W, Ru, Rh or Ir, nor of an exchange between centres, a silylation, an addition to an oxo or a transfer of O.", "In 47 random cases with a rate, most of them small, a separate search from other random starts gave one over ten times higher in 1 (2%), by 300,000 times, and over ten times lower in 2.", "DFT refines only the potential's lowest saddle for a stage, unless that fails. "], "molecules": {"OsO4": {"spin": "singlet", "charges_e": ["Os +0.97"], "dipole_D": 0.0, "symmetry_number": 12}, "CH4": {"spin": "singlet", "reacting_bonds": ["H–C 1.10 Å, order 1.00"], "dipole_D": 0.0, "symmetry_number": 12}, "OsO2(CH3O)(OH)": {"spin": "singlet", "reacting_bonds": ["H–O 0.98 Å, order 0.95", "C–O 1.43 Å, order 0.91"], "charges_e": ["Os +0.74", "C -0.04"], "dipole_D": 3.09, "symmetry_number": 1}}, "the_parted_bond_in_the_product": "H–C 3.47 Å, order 0.00", "reaction_enthalpy_at_298_K_kJ_mol": {"ωB97M-V": -74.2, "PW6B95-D3(BJ)": -40.1, "PBE0-D3(BJ)": -35.4, "r²SCAN-D4": 23.9, "CCSD(T)": -11.5, "range": "98.1 kJ/mol, 265% of their mean size", "signs": "differ"}, "of_which_zero_point_kJ_mol": 14.6, "reaction_entropy_at_298_K_J_mol_K": -111.2, "ωB97M-V_reaction_free_energy_at_1_bar_kJ_mol": {"100 °C": -32.4, "200 °C": -21.0, "300 °C": -9.7, "400 °C": 1.4}, "paths": [{"whole_spin": "singlet", "tries": 192, "path": "The lowest found. A lower one may exist.", "stages": [{"saddle_between": "the reactants' complex and the product, by descents in DFT", "imaginary_mode_cm-1": "1350i", "enthalpy_over_the_free_reactants_at_298_K_kJ_mol": {"ωB97M-V": 178.5, "PW6B95-D3(BJ)": 173.7, "PBE0-D3(BJ)": 165.0, "r²SCAN-D4": 165.3, "CCSD(T)": 175.1, "range": "13.5 kJ/mol, 8% of their mean size", "signs": "agree"}, "of_which_zero_point_kJ_mol": -4.4, "entropy_at_298_K_J_mol_K": -121.9, "parting": ["H–C 1.40 Å, order 0.49"], "forming": ["H–O 1.18 Å, order 0.51", "C–O 2.11 Å, order 0.36"], "other_bonds_between_the_two": ["Os–C 3.27 Å, order 0.21"], "charge_on_the_first_reactants_atoms_e": -0.17, "structure_Å": "Os 0.00 0.00 0.00; O 0.45 1.60 0.28; O 1.37 -1.08 0.07; O -0.58 -0.80 1.48; O -0.98 -0.33 -1.33; C 1.39 -2.44 1.68; H 1.45 -3.22 0.92; H 0.28 -1.59 1.66; H 2.36 -2.00 1.94; H 0.87 -2.80 2.59"}]}], "rates": {"°C": [100, 200, 300, 400], "log10_rate_constant_cm3_per_molecule_and_s": {"ωB97M-V": [-37.1, -32.0, -28.5, -26.0], "PW6B95-D3(BJ)": [-36.5, -31.4, -28.0, -25.6], "PBE0-D3(BJ)": [-35.2, -30.5, -27.2, -24.9], "r²SCAN-D4": [-35.3, -30.5, -27.3, -25.0], "CCSD(T)": [-36.7, -31.6, -28.2, -25.7], "range": [1.9, 1.5, 1.3, 1.1]}, "ωB97M-V_log10_chance_per_collision": [-27.9, -22.8, -19.3, -16.9], "ωB97M-V_limited_at_300_°C_by": "a saddle", "ωB97M-V_tunnelling_factor_at_the_highest_saddle": [4.5, 2.3, 1.7, 1.5]}, "doubts": ["A single product has to lose its energy in collisions, so at a reactor's low pressure the rate can be far lower, or the product may fall apart in another way."], "run_times": ["search over shapes, conformers and spins, with the learned potential OrbMol-v2, 3 runs (5 to 10 atoms): 9 to 55 s each on 4 vCPUs (AMD EPYC, Intel Xeon).", "ωB97X-D3(BJ) relaxations and vibrations, and single points in four functionals, in PySCF, 3 runs (5 to 10 atoms): 267 to 1,652 s each on 8 vCPUs (AMD EPYC, Intel Xeon).", "ωB97X-D3(BJ) relaxations and vibrations, and single points in four functionals, in PySCF (5 atoms): 15 s on 4 vCPUs (AMD EPYC).", "search for a reaction's path, with the learned potential OrbMol-v2, 2 runs (10 atoms): 184 to 290 s each on 16 vCPUs (AMD EPYC).", "ωB97X-D3(BJ) saddle search and vibrations, and single points in four functionals, in PySCF (10 atoms): 873 s on 8 vCPUs (AMD EPYC).", "CCSD(T) in a triple-zeta basis, and MP2 in that and a quadruple-zeta one, in PySCF, 2 runs (10 atoms): 891 to 1,011 s each on 16 vCPUs (Intel Xeon).", "CCSD(T) in a triple-zeta basis, and MP2 in that and a quadruple-zeta one, in PySCF (5 atoms): 226 s on 8 vCPUs (Intel Xeon).", "CCSD(T) in a triple-zeta basis, and MP2 in that and a quadruple-zeta one, in PySCF (5 atoms): 7 s on 4 vCPUs (AMD EPYC)."]}